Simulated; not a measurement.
{"formula": "LiCm(CN2)2", "space_group": "P2_1/m", "property": "Bader charges", "method": {"name": "r²SCAN, with Bader's analysis of the density", "program": "our DFT code", "known_error": "In our tests on over 100 crystals, our DFT code's and VASP's mean charges of an element differed by 0.01 e in the median, and by about 0.3 e at most, in perchlorates, where our DFT code's match a calculation with all the electrons."}, "notes": ["Sites are numbered by element in the order of the structure's list, and are given only where an element's atoms differ by 0.05 e or more.", "A Bader charge is not an oxidation state: in a salt it's usually smaller, and in an alloy it also counts how the atoms share the space.", "Our own script averages the atoms' charges, and gives any maximum of the density on a bond between two like atoms of a non-metal or metalloid to those atoms.", "The values leave out spin–orbit coupling.", "The remaining notes are on the crystal's structure and ground state.", "Nearly all the compounds of Cm from which the hull is built are copies of like elements' compounds, so a missing competing phase is likelier than usual.", "The gap in r²SCAN is typically 20 to 30% too narrow, by our tests.", "With spin–orbit coupling a gap in r²SCAN is usually too narrow, so it needn't be nearer the real one than the gap without.", "r²SCAN can choose the wrong magnetic order, or give one to a crystal that really has none."], "values": {"mean_charges_e": {"Li": 0.89, "Cm": 2.13, "C": 1.73, "N": -1.62}, "charges_of_unlike_sites_e": {"N1": -1.63, "N2": -1.58, "N3": -1.64, "N4": -1.65}, "mean_basin_volumes_Å3": {"Li": 3.1, "Cm": 17.4, "C": 6.2, "N": 15.7}}, "structure": {"cell": {"a": 5.404, "b": 3.622, "c": 9.991, "beta": 100.88}, "sites": [["Li", "2e", 0.0852, 0.25, 0.3525], ["Cm", "2e", 0.5272, 0.25, 0.8084], ["C", "2e", 0.7136, 0.25, 0.4708], ["C", "2e", 0.9212, 0.25, 0.1088], ["N", "2e", 0.1471, 0.25, 0.1561], ["N", "2e", 0.6926, 0.25, 0.0666], ["N", "2e", 0.6955, 0.25, 0.3451], ["N", "2e", 0.745, 0.25, 0.5945]], "relaxed_in": "r²SCAN", "starting_structure": "a guess, made by putting other elements into another crystal's structure, with its cell estimated from like compounds, by learned potentials and a fit to DFT's volumes"}, "ground_state": {"method": "r²SCAN", "program": "our DFT code", "energy_above_hull_meV_per_atom": 6, "magnetic_order": "antiferromagnetic"}, "run_times": {"this_property": ["Our DFT code, r²SCAN single point with Bader charges (32 atoms, 96 k-points, spin-polarised): 68 s on 16 vCPUs (Intel Xeon)."]}}